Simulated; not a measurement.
{"formula": "Rb3MoN3", "space_group": "Cmcm", "property": "effective masses", "method": {"name": "r²SCAN without spin–orbit coupling or phonons, as the bare bands' conductivity masses, averaged over each edge's carriers at 300 K", "program": "The DFT code and BoltzTraP2 26.3.1", "known_error": "We have no test on bands as narrow as its holes', whose masses depend strongly on the functional, and whose real carriers often hop as small polarons, while in our tests the electrons' masses of 12 semiconductors were 8% off HSE06's."}, "notes": ["A carrier's mass is the harmonic mean over directions.", "The distance to the next band is the least at one k-point, among the states within 0.1 eV of the edge.", "Coordinates of k are in the reciprocal axes of the conventional cell.", "The remaining notes are on the crystal's structure and ground state.", "The gap in r²SCAN is typically 20 to 30% too narrow, by our tests."], "values": {"electron_mass_mₑ": 0.58, "electron_masses_by_direction_mₑ": {"along c": 0.23, "along b": 2.5, "along a": 2.5}, "electron_density_of_states_mass_mₑ": 1.0, "effective_density_of_conduction_states_at_300_K_per_cm3": 2.6e+19, "conduction_bottom_at": "Γ", "distance_to_the_next_conduction_band_eV": 1.01, "hole_mass_mₑ": 6.5, "hole_masses_by_direction_mₑ": {"along c": 4.3, "along b": 6.7, "along a": 12}, "hole_density_of_states_mass_mₑ": 11, "effective_density_of_valence_states_at_300_K_per_cm3": 9.2e+20, "valence_top_at": "zone-boundary point k = (0.5, 0.5, 0)", "distance_to_the_next_valence_band_eV": 0.0}, "structure": {"cell": {"a": 12.588, "b": 7.37, "c": 6.566}, "sites": [["Rb", "4c", 0, 0.3629, 0.25], ["Rb", "8e", 0.2361, 0, 0], ["Mo", "4c", 0, 0.8557, 0.25], ["N", "4a", 0, 0, 0], ["N", "8g", 0.1175, 0.7145, 0.25]], "relaxed_in": "r²SCAN", "starting_structure": "a guess, made by putting other elements into another crystal's structure, and relaxing or resizing it with learned potentials"}, "ground_state": {"method": "r²SCAN", "program": "dft", "energy_above_hull_meV_per_atom": 0, "magnetic_order": "none"}, "run_times": {"this_property": ["r²SCAN single point with band energies, 2 runs (14 atoms, 36 k-points): 5 s (bands at 1 k-point) and 16 s (bands at 45 k-points) on 4 vCPUs (AMD EPYC).", "r²SCAN single point with band energies, 5 runs (14 atoms, 36 k-points): from 11 s (bands at 249 k-points) to 17 s (bands at 320 k-points) on 16 vCPUs, summing to 70 s.", "BoltzTraP2, band interpolation and Boltzmann transport (14 atoms, 5 bands, 749 irreducible k-points): 21 s on 4 vCPUs (AMD EPYC).", "Together these used 21 vCPU-minutes."]}}